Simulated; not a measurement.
{"property": "local vibrational modes of a defect", "host": "polar orthorhombic HfO₂", "formula": "HfO2", "defect": "an interstitial H paired with an interstitial H", "symbol": "H_i–H_i", "charge": "-2", "space_group_of_the_host": "Pca2_1", "series": ["Local modes of an interstitial H paired with another defect, in polar orthorhombic HfO₂", "Local modes of H_i–H_i in polar orthorhombic HfO₂, by charge", "Local modes of H_i–H_i(-2) across hosts"], "method": "Every value is calculated by DFT, and not measured, in the plane-wave PAW program VASP 6.6.1, and is in the meta-GGA r²SCAN unless it's under another method's name. The cell has 144 sites, on the lattice of r²SCAN in our DFT code, with one mean-value k-point, a cutoff of 500 eV and the PAW files H_GW, Hf_sv_GW and O_GW_new. Its charge has a uniform background, and its forces no correction for that. Each run began with a rough one in PBEsol, from neutral atoms, whose mismatch in charge can set off a BRMIX warning there. The form and spin that it starts from were the lowest at this charge in HSE06, in a search of many sites, shapes and spins in our DFT code, on an earlier build, in which this charge is stable for some Fermi levels. That leaves out states whose carrier spreads into the host's bands. Such a search misses a lower form in about 4% of cases. r²SCAN relaxed that start, and moved each light atom (H#2 and H#1) by ±0.02 Å along three axes. The other force constants began as the perfect supercell's in r²SCAN, with guessed springs for new bonds. Those that a local mode needs were then calculated, by further moves along it, until at least 95% of it lay along calculated moves. That analysis is by our own code. To compare methods, r²SCAN, the screened hybrid HSE06 and the GGAs PBEsol and RPBE were each set to relax the defect in a cell of 96 sites with one k-point, and to move it there along the highest of those modes, up to three (only the highest of a degenerate set), allowing for a small change in their shape. All keep that one lattice. Each method's own would change its values. There is no dispersion term, spin–orbit coupling, temperature or zero-point expansion of the lattice.", "lab_check": "For modes of H, r²SCAN passed a check against 43 measured lines, mostly stretches, in Si, Ge, III–V and II–VI compounds and oxides. Taking the anharmonic fundamental where one is given, it was 3.3% off on average and 12% at worst, and its changes between defects in one host were 15% off, with the right sign in all 61 that were over 3%. Ten of those stretches have only a harmonic value, which was 5% too high on average. With the same anharmonic shifts, HSE06 was about 4% off (mostly too high), PBEsol 6% (mostly too low) and RPBE 3%. Over both H and heavier atoms, 45 isotope shifts were 4.6% off. Most of the measured lines were read in abstracts, reviews and tables, and no mode in a gap of the host's bands was among them.", "known_error": "Most defects' modes in such crystals differ by under 3% between this cell and a smaller one. But among those for which the smaller was given up, as here, they differed by up to 15%, and no cell larger than this one was tried. Harder PAW files at 950 eV changed 115 defects' modes by 0.5% on average and 7% at most. Moving every atom changed three defects' by at most 0.2%. A mode near a band's edge can count as local in one cell and not in another, and one can be missed if it's weakly localised, above all in a gap, or if it lies mostly on a displaced neighbour. Under 1,000 cm⁻¹ HSE06's values, which come from its forces, are now and then rough. ", "definitions": "A local mode here lies outside the perfect crystal's phonon bands (over 1% above their top, or in a gap and 2.5% clear of them), and has at least 30% of its kinetic energy on the light atoms and their neighbours. The defect's other atoms may have modes of their own, which are given apart, and only where they were calculated and lie over 2% above the bands. The point group is that of the atoms within about 3 Å of the defect, to 0.05 Å. Modes that it makes degenerate are given as one, at their mean, since the cell's shape and its k-points can split them, and can lower the point group too. Wavenumbers are harmonic unless they're called anharmonic, and are for each element's commonest isotope. Whether a mode shows in infrared absorption or Raman scattering isn't calculated. A light atom's force constants and own wavenumbers are with every other atom held, along its three principal axes, and aren't lines of a spectrum. Its quartiles are those of the wavenumbers among which its kinetic energy along that axis is shared once all atoms move. Inside the host's bands these are rough, since they rest mostly on the perfect crystal's force constants, and are no sharp lines. A small v is a vacancy.", "notes": ["A smaller cell, of 96 sites, was tried first and given up. A light atom's bond came out 0.3% off the search's."], "structure_in_r²SCAN": {"shape": "One H lies between the sites, with 3 Hf at 1.93 to 2.19 Å, 1 H at 2.13 Å and 3 O at 2.16 to 2.27 Å. One H lies between the sites, with 3 Hf at 1.90 to 2.12 Å, 4 O at 2.08 to 2.28 Å and 1 H at 2.13 Å. Those two atoms are 2.13 Å apart. Of the host's other atoms, these have drawn together: O–Hf from 3.42 to 2.73 Å and O–Hf from 3.25 to 2.44 Å.", "point_group": "C1", "atoms_Å": {"H#1": "0.000 0.000 0.000", "H#2": "-1.510 1.504 0.029", "Hf#3": "-1.853 -0.305 -0.442", "Hf#4": "0.263 -0.549 1.898", "O#5": "-0.728 3.323 0.671", "Hf#6": "-2.303 2.140 1.871", "Hf#7": "0.449 2.066 -0.554", "O#8": "-1.667 0.171 1.717", "O#9": "-0.527 0.837 -1.917", "O#10": "1.041 1.300 1.397", "O#11": "-3.069 1.021 -1.502", "O#12": "-0.833 -2.012 0.652"}, "largest_force_left_eV/Å": 0.005}, "electrons_in_r²SCAN": {"net_spin_μB": 0, "least_gap_within_one_spin_at_the_k_point_eV": 4.47, "energies_of_other_net_spins_above_it_unrelaxed_with_96_sites_and_one_k_point_eV": {"2 μB": 4.42}}, "top_of_the_host's_phonon_bands_in_r²SCAN": "786 cm⁻¹, from the force constants of a perfect cell of 144 sites. Those lack the long-range field of the longest longitudinal optical waves, which may lie higher, or in a gap. Without that field a gap among the optical bands can also close, and a mode in it then isn't listed.", "local_modes": [{"r²SCAN_wavenumber_cm⁻¹": 1702, "degeneracy": 1, "lies": "116% above the host's phonon bands", "shares_of_its_kinetic_energy": {"H#2": 0.95, "H#1": 0.04}, "moves_for_a_longest_of_1": {"H#1": "-0.15 -0.01 -0.13", "H#2": "-0.27 -0.92 -0.30"}, "changes_of_bonds_with_those_moves": {"H#2–Hf#3": -1.0, "H#2–O#5": 1.02, "H#2–Hf#6": 0.44, "H#2–Hf#7": 0.41, "H#1–H#2": -0.56, "H#2–O#8": -0.36, "H#2–O#11": -0.6, "H#2–O#9": -0.41, "H#1–Hf#3": -0.17, "H#1–Hf#4": 0.14, "H#1–O#9": -0.15, "H#1–O#10": 0.16}, "isotopes_in_r²SCAN": [{"change": "D in place of H at H#2 and H#1", "wavenumber_cm⁻¹": 1215, "shift_cm⁻¹": -486.9, "ratio_of_H's_to_D's": 1.401}], "by_method_with_96_sites_and_one_k_point_cm⁻¹": {"r²SCAN": 1706, "HSE06": 1694, "PBEsol": 1661, "RPBE": 1692}, "methods'_range_as_%_of_their_mean": 2.7}, {"r²SCAN_wavenumber_cm⁻¹": 1627, "degeneracy": 1, "lies": "107% above the host's phonon bands", "shares_of_its_kinetic_energy": {"H#1": 0.95, "H#2": 0.04}, "moves_for_a_longest_of_1": {"H#1": "0.65 -0.04 0.76", "H#2": "-0.08 -0.17 -0.04"}, "changes_of_bonds_with_those_moves": {"H#2–Hf#3": -0.19, "H#2–O#5": 0.2, "H#2–Hf#7": 0.11, "H#1–H#2": 0.41, "H#2–O#11": -0.12, "H#1–Hf#3": 0.79, "H#1–Hf#4": -0.82, "H#1–O#9": 0.87, "H#1–O#10": -0.79}, "isotopes_in_r²SCAN": [{"change": "D in place of H at H#2 and H#1", "wavenumber_cm⁻¹": 1160, "shift_cm⁻¹": -467.2, "ratio_of_H's_to_D's": 1.403}], "by_method_with_96_sites_and_one_k_point_cm⁻¹": {"r²SCAN": 1616, "HSE06": 1612, "PBEsol": 1556, "RPBE": 1587}, "methods'_range_as_%_of_their_mean": 3.7}, {"r²SCAN_wavenumber_cm⁻¹": 1400, "degeneracy": 1, "lies": "78% above the host's phonon bands", "shares_of_its_kinetic_energy": {"H#1": 0.94, "H#2": 0.03}, "moves_for_a_longest_of_1": {"H#1": "0.58 0.68 -0.46", "H#2": "0.10 -0.02 -0.14"}, "changes_of_bonds_with_those_moves": {"H#2–Hf#6": 0.17, "H#2–Hf#7": -0.12, "H#1–H#2": -0.14, "H#2–O#8": 0.11, "H#2–O#9": -0.19, "H#1–Hf#3": 0.56, "H#1–Hf#4": 0.55, "H#1–O#9": -0.55, "H#1–O#10": -0.41, "H#1–Hf#7": -0.87, "H#1–O#12": 0.96, "H#1–O#8": 0.69}, "isotopes_in_r²SCAN": [{"change": "D in place of H at H#2 and H#1", "wavenumber_cm⁻¹": 1008, "shift_cm⁻¹": -391.7, "ratio_of_H's_to_D's": 1.389}], "by_method_with_96_sites_and_one_k_point_cm⁻¹": {"r²SCAN": 1398, "HSE06": 1403, "PBEsol": 1351, "RPBE": 1366}, "methods'_range_as_%_of_their_mean": 3.8}, {"r²SCAN_wavenumber_cm⁻¹": 1310, "degeneracy": 1, "lies": "67% above the host's phonon bands", "shares_of_its_kinetic_energy": {"H#2": 0.94, "H#1": 0.03, "O#8": 0.02}, "moves_for_a_longest_of_1": {"H#1": "-0.10 -0.07 0.12", "H#2": "0.23 0.24 -0.94"}, "changes_of_bonds_with_those_moves": {"H#2–Hf#6": 0.84, "H#2–Hf#7": -0.53, "H#2–O#8": 0.94, "H#2–O#11": -0.44, "H#2–O#9": -0.86, "H#1–Hf#4": -0.11, "H#1–Hf#7": 0.12, "H#1–O#12": -0.14, "H#1–O#8": -0.14}, "isotopes_in_r²SCAN": [{"change": "D in place of H at H#2 and H#1", "wavenumber_cm⁻¹": 949, "shift_cm⁻¹": -361.1, "ratio_of_H's_to_D's": 1.38}]}, {"r²SCAN_wavenumber_cm⁻¹": 1074, "degeneracy": 1, "lies": "37% above the host's phonon bands", "motion": "It's shared by H#1 and H#2.", "shares_of_its_kinetic_energy": {"H#1": 0.72, "H#2": 0.24}, "moves_for_a_longest_of_1": {"H#1": "0.52 -0.70 -0.49", "H#2": "-0.53 0.20 -0.15"}, "changes_of_bonds_with_those_moves": {"H#2–Hf#6": -0.13, "H#2–Hf#7": 0.39, "H#1–H#2": 1.38, "H#2–O#8": 0.22, "H#2–O#11": -0.44, "H#2–O#9": 0.17, "H#1–Hf#3": 0.27, "H#1–Hf#4": 0.21, "H#1–O#10": 0.51, "H#1–Hf#7": 0.43, "H#1–O#12": -0.32, "H#1–O#8": 0.79}, "isotopes_in_r²SCAN": [{"change": "D in place of H at H#2 and H#1", "no_value": "It then mixes with other modes, or no longer counts as local."}]}, {"r²SCAN_wavenumber_cm⁻¹": 908, "degeneracy": 1, "lies": "15% above the host's phonon bands", "motion": "It's shared by H#1 and H#2.", "shares_of_its_kinetic_energy": {"H#2": 0.63, "H#1": 0.23, "O#11": 0.03, "O#12": 0.02}, "moves_for_a_longest_of_1": {"H#1": "0.27 -0.49 -0.21", "H#2": "0.93 -0.34 0.16", "O#11": "-0.02 -0.01 -0.05"}, "changes_of_bonds_with_those_moves": {"H#2–Hf#3": -0.11, "H#2–O#5": -0.11, "H#2–Hf#6": 0.31, "H#2–Hf#7": -0.73, "H#1–H#2": -0.35, "H#2–O#8": -0.26, "H#2–O#11": 0.74, "H#2–O#9": -0.4, "H#1–Hf#3": 0.13, "H#1–O#10": 0.32, "H#1–Hf#7": 0.36, "H#1–O#12": -0.32, "H#1–O#8": 0.36}, "isotopes_in_r²SCAN": [{"change": "D in place of H at H#2 and H#1", "no_value": "It then mixes with other modes, or no longer counts as local."}]}], "light_atoms_in_r²SCAN": [{"atom": "H#2", "neighbours_Å": {"Hf#3": 1.901, "O#5": 2.082, "Hf#6": 2.104, "Hf#7": 2.12, "H#1": 2.131, "O#8": 2.157, "O#11": 2.237, "O#9": 2.28}, "principal_axes": [{"axis": "0.27 0.92 0.30", "force_constant_eV/Å²": 10.5, "own_wavenumber_cm⁻¹": 1687, "quartiles_cm⁻¹": [1700, 1700, 1700]}, {"axis": "0.22 0.24 -0.95", "force_constant_eV/Å²": 6.16, "own_wavenumber_cm⁻¹": 1290, "quartiles_cm⁻¹": [1310, 1310, 1310]}, {"axis": "0.94 -0.32 0.13", "force_constant_eV/Å²": 3.13, "own_wavenumber_cm⁻¹": 919, "quartiles_cm⁻¹": [910, 910, 910]}], "harmonic_zero_point_energy_saved_by_D_meV": 70}, {"atom": "H#1", "neighbours_Å": {"Hf#3": 1.929, "Hf#4": 1.993, "H#2": 2.131, "O#9": 2.157, "O#10": 2.174, "Hf#7": 2.186, "O#12": 2.273, "O#8": 2.399}, "principal_axes": [{"axis": "-0.65 0.03 -0.76", "force_constant_eV/Å²": 9.71, "own_wavenumber_cm⁻¹": 1619, "quartiles_cm⁻¹": [1630, 1630, 1630]}, {"axis": "-0.58 -0.65 0.48", "force_constant_eV/Å²": 7.04, "own_wavenumber_cm⁻¹": 1378, "quartiles_cm⁻¹": [1400, 1400, 1400]}, {"axis": "-0.48 0.76 0.45", "force_constant_eV/Å²": 3.81, "own_wavenumber_cm⁻¹": 1014, "quartiles_cm⁻¹": [910, 1070, 1070]}], "harmonic_zero_point_energy_saved_by_D_meV": 72}], "bonds_by_method_with_96_sites_and_one_k_point_Å": {"H#2–Hf#3": {"r²SCAN": 1.898, "HSE06": 1.902, "PBEsol": 1.908, "RPBE": 1.904}, "mean from H#1 to Hf#3 and Hf#4": {"r²SCAN": 1.967, "HSE06": 1.968, "PBEsol": 1.981, "RPBE": 1.978}}, "host_crystal": {"primitive_cell_Å": ["0.0000 5.0301 0.0000", "0.0000 0.0000 5.0588", "5.2461 0.0000 0.0000"], "supercell_matrices": {"144 sites": [[-2, 1, -1], [1, -2, -1], [-1, -2, 1]], "96 sites": [[0, 0, 2], [1, 2, 0], [-2, 0, 1]]}}, "run_times": ["r²SCAN relaxation, force constants and local modes, in VASP, in the small cell (98 atoms): 6,412 s on 32 vCPUs (Intel Xeon).", "r²SCAN relaxation, force constants and local modes, in VASP, in the main cell (146 atoms): 4,608 s on 32 vCPUs (AMD EPYC).", "r²SCAN relaxation and displacements, in VASP, in the small cell (98 atoms): 2,559 s on 16 vCPUs (AMD EPYC).", "HSE06 relaxation and displacements, in VASP, in the small cell (98 atoms): 7,818 s on 32 vCPUs (AMD EPYC).", "PBEsol relaxation and displacements, in VASP, in the small cell (98 atoms): 1,857 s on 16 vCPUs (AMD EPYC).", "RPBE relaxation and displacements, in VASP, in the small cell (98 atoms): 1,891 s on 16 vCPUs (AMD EPYC).", "r²SCAN single point at another spin, in VASP, in the small cell (98 atoms): 162 s on 32 vCPUs (Intel Xeon)."]}